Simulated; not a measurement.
{"material": "F-43m GaP(110) on I4/m Ga₂Te₅(101)", "family": "junctions of semiconductors and insulators", "design": {"substrate": "Ga2Te5", "film": "GaP", "fit": 1}, "method": "One abrupt interface between two stoichiometric slabs in vacuum, at 0 K, with the film strained to the substrate. Indices are on the axes of each space group's standard setting. Each crystal was relaxed beforehand in r²SCAN+rVV10 in VASP. The learned potential PET-MAD ranked its faces and endings, and with D3 chose the arrangement, and but for magnetic metals and some other magnets set the film's thinning and inner displacements and each slab's far face, which DFT holds as they are. r²SCAN+rVV10 in our DFT code (PAW, 480 eV, dipole correction) relaxed up to 6 Å on each side of the interface, and the same atoms of each slab alone, for up to three pairs of endings. The values are those of the pair with the highest work of separation less the cost of its two cuts, which is the potential's less what the bare slabs gain in DFT. Band edges are those of the unstrained bulk crystals in HSE06, plus any spin–orbit shift from r²SCAN in VASP, lined up by the atoms' potentials in each slab's middle, and followed to the interface along any field there.", "check_against_measurements": {"summary": "The valence offsets were compared with published measurements on 103 pairs, whatever face was measured, and the conduction offsets on 40, many of them derived from measured gaps. They were 0.91 and 0.93 eV off (root mean square). Half of the valence offsets were within 0.38 eV, but 19 missed by over 1 eV, and the worst by 3.9 eV. Sorted afterwards, those with a face that is said to be made neutral by a partly filled plane, or with a warning of a field, did no better than predicting no change, and those with a gap of over 6 eV were about 1.2 eV off. The work and the dipole are unchecked. About a fifth of the library was added after this comparison: most of its magnets, ordered alloys and semimetals, every crystal of over 24 atoms, and those with Pr, Nd or a noble gas.", "properties": {"valence offset": {"bar": "missed, with a mean error in a change of 0.92 eV, against a bar of 0.35 and 1.76 for predicting no change", "least_change_taken_as_resolved": "0.95 eV"}, "conduction offset": {"bar": "missed, with a mean error in a change of 0.70 eV, against a bar of 0.35 and 1.42 for predicting no change", "least_change_taken_as_resolved": "0.95 eV"}}}, "known_limit": "Our DFT code often warns that a k-mesh, which is shifted off Γ, lacks the crystal's symmetry. For 107 bulk crystals with that warning, the HSE06 gaps were within 0.1 eV of VASP's. Its effect on the slabs is untested.", "warnings": ["Nothing tests how far the two crystals would react in time, or whether this interface could be grown. Other faces, endings or oxygen contents can give very different values."], "substrate": {"formula": "Ga2Te5", "space_group": "I4/m", "lattice_lengths_A": [8.016, 8.016, 6.861], "face": "(101)", "cells_in_the_ending": 1, "outer_planes_before_relaxing": "Te, Ga at 0.4 Å, Te at 0.8 Å, Te at 1.7 Å", "on_the_relaxed_bare_face": "each element's outermost atom lies at a depth of 0.0 Å for Te and 1.5 Å for Ga", "hse06_gap_eV": 1.5, "r2scan_rvv10_gap_without_spin_orbit_coupling_eV": 1.18, "spin_orbit_coupling_included": true, "bare_ionisation_energy_eV": 5.47, "bare_electron_affinity_eV": 3.98}, "film": {"formula": "GaP", "space_group": "F-43m", "lattice_lengths_A": [5.434, 5.434, 5.434], "face": "(110)", "cells_in_the_ending": 1, "outer_planes_before_relaxing": "GaP, GaP at 1.9 Å", "on_the_relaxed_bare_face": "each element's outermost atom lies at a depth of 0.0 Å for P and 0.6 Å for Ga", "note": "The lattice lengths are the unstrained crystal's, and the bare levels the strained film's.", "hse06_gap_eV": 2.21, "r2scan_rvv10_gap_without_spin_orbit_coupling_eV": 1.79, "spin_orbit_coupling_included": true, "bare_ionisation_energy_eV": 5.74, "bare_electron_affinity_eV": 3.53}, "fit": "2 cells of GaP(110) on 1 of Ga₂Te₅(101), with [1-12] along [1-1-1], in 42.3 Å² and 75 atoms; the film is strained by +4.3% and −2.9% in the plane and +0.5% along its normal", "values": {"valence_offset_eV": -0.16, "conduction_offset_eV": 0.56, "work_of_separation_J_per_m2": 0.91, "shortest_distance_across_A": 2.37, "interface_dipole_eV": 0.11, "alignment": "straddling (type I), with the lower conduction edge in Ga₂Te₅ and the higher valence edge in Ga₂Te₅"}, "standard_errors": {}, "definitions": {"valence_offset_eV": "The film's valence edge less the substrate's.", "conduction_offset_eV": "The film's conduction edge less the substrate's.", "work_of_separation_J_per_m2": "The energy to part the interface into two relaxed slabs, with the film still strained.", "shortest_distance_across_A": "The shortest distance between an atom of the substrate and one of the film.", "interface_dipole_eV": "How far joining raises the film's levels against the substrate's, from where a common vacuum level puts them."}, "search": ["the learned potential PET-MAD, with D3's dispersion, relaxed 32 placings, and has a work of separation of 0.92 J/m² for this one", "Ga₂Te₅ ends, before relaxing and in one cell of its face, in Te, Ga at 0.4 Å, Te at 0.8 Å, Te at 1.7 Å", "GaP ends, before relaxing and in one cell of its face, in GaP, GaP at 1.9 Å"], "other_endings": [], "bonding": "shortest distance across 2.37 Å (P–Ga, the film's atom first); contacts within 1.17 times their covalent radii and 0.7 Å of both atoms' shortest: P–Ga 2.4 per nm² at 2.37 Å, Ga–Te 4.7 per nm² at 2.66–3.00 Å", "structure": {"cell_A": [[6.626, 0.0, 0.0], [1.776, 6.383, 0.0], [0.0, 0.0, 57.6]], "symbols": "Te Ga Te Te Te Ga Te Te Ga Te Te Te Ga Te Te Ga Te Te Te Ga Te Te Ga Te Te Te Ga Te Te Ga Te Te Te Ga Te Ga P Ga P Ga P Ga P Ga P Ga P Ga P Ga P Ga P Ga P Ga P Ga P Ga P Ga P Ga P Ga P Ga P Ga P Ga P Ga P", "substrate_atoms": 35, "positions_from_the_learned_potential_A": [[3.45, 4.49, 6.79], [2.31, 2.76, 8.23], [6.55, 1.8, 7.78], [5.63, 4.57, 8.59], [3.33, 0.95, 9.81], [0.71, 0.62, 10.04], [1.69, 4.56, 10.45], [6.38, 1.68, 12.28], [7.35, 5.58, 12.7], [4.73, 5.31, 13.04], [2.26, 1.71, 14.0], [1.55, 4.5, 14.97], [5.57, 4.23, 15.31], [4.75, 1.75, 15.72], [4.61, 5.36, 17.5], [3.79, 2.88, 17.91], [1.18, 2.61, 18.25], [7.11, 5.4, 19.22], [4.63, 1.8, 20.18], [2.02, 1.53, 20.52], [2.98, 5.43, 20.94], [1.05, 2.67, 22.71], [0.24, 0.18, 23.13], [6.03, 6.29, 23.46], [3.55, 2.7, 24.43], [2.85, 5.49, 25.4], [6.87, 5.22, 25.73], [6.05, 2.73, 26.15], [5.88, 6.38, 27.86], [5.07, 3.92, 28.32], [2.48, 3.56, 28.74], [1.86, 6.37, 29.53], [5.94, 2.74, 30.58], [3.25, 2.52, 31.06], [4.35, 6.37, 31.13], [1.91, 2.38, 50.24], [2.26, 0.12, 50.81], [3.1, 5.79, 48.75], [3.28, 3.41, 48.67], [2.2, 2.6, 46.73], [2.38, 0.21, 46.77], [3.1, 5.8, 44.82], [3.28, 3.42, 44.82], [2.21, 2.61, 42.89], [2.39, 0.23, 42.89], [3.1, 5.8, 40.96], [3.28, 3.42, 40.96], [2.21, 2.61, 39.03], [2.39, 0.23, 39.03], [3.09, 5.79, 37.12], [3.28, 3.41, 37.08], [2.18, 2.56, 35.16], [2.4, 0.21, 35.21], [2.98, 5.84, 33.34], [3.27, 3.43, 33.24], [6.11, 5.57, 50.24], [6.46, 3.31, 50.81], [5.53, 2.6, 48.75], [5.71, 0.22, 48.67], [6.4, 5.79, 46.73], [6.58, 3.4, 46.77], [5.52, 2.61, 44.82], [5.7, 0.23, 44.82], [6.41, 5.8, 42.89], [6.59, 3.42, 42.89], [5.52, 2.61, 40.96], [5.7, 0.23, 40.96], [6.41, 5.8, 39.03], [6.59, 3.42, 39.03], [5.52, 2.6, 37.12], [5.7, 0.22, 37.12], [6.44, 5.83, 35.15], [6.61, 3.44, 35.19], [5.42, 2.41, 33.49], [5.57, 0.12, 33.11]], "relaxed_positions_A": [[3.45, 4.49, 6.79], [2.31, 2.76, 8.23], [6.55, 1.8, 7.78], [5.63, 4.57, 8.59], [3.33, 0.95, 9.81], [0.71, 0.62, 10.04], [1.69, 4.56, 10.45], [6.38, 1.68, 12.28], [7.35, 5.58, 12.7], [4.73, 5.31, 13.04], [2.26, 1.71, 14.0], [1.55, 4.5, 14.97], [5.57, 4.23, 15.31], [4.75, 1.75, 15.72], [4.61, 5.36, 17.5], [3.79, 2.88, 17.91], [1.18, 2.61, 18.25], [7.11, 5.4, 19.22], [4.63, 1.8, 20.18], [2.02, 1.53, 20.52], [2.98, 5.43, 20.94], [1.05, 2.67, 22.71], [0.24, 0.18, 23.13], [6.03, 6.29, 23.46], [3.55, 2.7, 24.43], [2.85, 5.49, 25.4], [6.87, 5.22, 25.73], [6.05, 2.73, 26.15], [5.88, 6.37, 27.86], [5.09, 3.92, 28.32], [2.49, 3.57, 28.74], [1.86, 6.36, 29.54], [5.93, 2.73, 30.59], [3.24, 2.52, 31.06], [4.35, 6.37, 31.15], [1.92, 2.38, 50.26], [2.26, 0.12, 50.84], [3.1, 5.79, 48.77], [3.28, 3.41, 48.69], [2.2, 2.6, 46.75], [2.38, 0.21, 46.79], [3.1, 5.8, 44.85], [3.28, 3.42, 44.85], [2.21, 2.61, 42.92], [2.39, 0.23, 42.92], [3.1, 5.8, 40.99], [3.28, 3.42, 40.98], [2.21, 2.61, 39.05], [2.39, 0.23, 39.05], [3.09, 5.8, 37.14], [3.28, 3.42, 37.1], [2.19, 2.57, 35.17], [2.4, 0.21, 35.22], [2.97, 5.86, 33.36], [3.27, 3.45, 33.24], [6.12, 5.57, 50.26], [6.46, 3.31, 50.84], [5.53, 2.6, 48.77], [5.71, 0.22, 48.69], [6.4, 5.79, 46.75], [6.58, 3.41, 46.79], [5.52, 2.61, 44.85], [5.71, 0.23, 44.85], [6.41, 5.8, 42.92], [6.6, 3.42, 42.92], [5.52, 2.61, 40.99], [5.71, 0.23, 40.98], [6.41, 5.8, 39.05], [6.6, 3.42, 39.05], [5.52, 2.6, 37.13], [5.7, 0.23, 37.13], [6.45, 5.84, 35.16], [6.62, 3.45, 35.21], [5.41, 2.42, 33.52], [5.56, 0.12, 33.12]], "largest_force_eV_per_A": 0.019}, "run_times": ["structure search with the learned potential PET-MAD and D3 (75 atoms): 106 s on 16 vCPUs (Intel Xeon).", "r²SCAN+rVV10 potentials and edges of a bulk crystal in our DFT code, 2 runs (2 to 7 atoms): 3 to 7 s each on 16 vCPUs (AMD EPYC, Intel Xeon).", "HSE06 band edges of a bulk crystal in our DFT code, 2 runs (2 to 7 atoms): 8 s each on 16 vCPUs (AMD EPYC, Intel Xeon).", "r²SCAN+rVV10 relaxation of a slab in our DFT code, 3 runs (35 to 75 atoms): 41 to 323 s each on 16 vCPUs (AMD EPYC, Intel Xeon).", "r²SCAN+rVV10 single point of a slab in our DFT code, 3 runs (35 to 75 atoms): 28 to 112 s each on 16 vCPUs (AMD EPYC, Intel Xeon)."]}